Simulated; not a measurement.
{"formula": "Ba3CeInS6", "space_group": "R-3c", "property": "magnetic ordering temperature, exchange couplings and magnons", "method": {"name": "r²SCAN linear response, with a classical Monte Carlo", "program": "The DFT code and UppASD 6.0.2", "known_error": "Our tests had too few crystals with such spins to give its error."}, "notes": ["These values belong to the calculated collinear order, which may well not be the real one, and another order would have others.", "The spins are turned slightly, with all the electrons free to relax, and the energy is mapped on E = −Σ J e·e over pairs of unit vectors, so a positive J favours parallel spins.", "The response is on a k-mesh of 54 points, with 232 empty bands and a smearing of 0.05 eV.", "The remaining notes are on the crystal's structure and ground state.", "r²SCAN leaves the 4f electron of trivalent Ce at the Fermi level, which can make an insulator a metal. A partly filled 4f shell has several states in r²SCAN, and a calculation can end in one that is up to 0.1 eV per atom above the lowest.", "r²SCAN+rVV10 can choose the wrong magnetic order, or give one to a crystal that really has none."], "caution": "Some of these results are doubtful; see the notes after them.", "structure": {"cell": {"a": 12.136, "c": 14.048}, "sites": [["Ba", "18e", 0.3795, 0, 0.25], ["Ce", "6a", 0, 0, 0.25], ["In", "6b", 0, 0, 0], ["S", "36f", 0.028, 0.1866, 0.3869]], "relaxed_in": "r²SCAN+rVV10", "starting_structure": "a guess, made by putting other elements into another crystal's structure, and relaxing or resizing it with learned potentials"}, "values": {"neel_temperature_K": null}, "ground_state": {"method": "r²SCAN+rVV10", "program": "dft", "energy_above_hull_meV_per_atom": 0, "magnetic_order": "antiferromagnetic", "kind_of_order_is_decided_in_this_method": false}, "notes_on_the_results": {"notes": ["Because of the f moments of Ce, none of the figures below is given as a value.", "In this calculation it is an insulator. Its spins are Ce 1.00 μB, with what they induce around them. Spin–orbit coupling is left out, and the functional describes the f moments of Ce badly, so what follows may be far from the truth.", "No coupling reaches 0.01 meV, so its spins are as good as free, and there are no values.", "In our tests this response put near neighbours' couplings up to about 4 meV too far in favour of the order that it started from. With couplings as weak as these, that can decide whether the order is stable, and raise its temperature and its magnons' energies and speeds.", "The remaining notes are on the crystal's structure and ground state.", "The magnetic order is undecided, since the states that were compared may fill their orbitals differently.", "Beside the open 4f shell of trivalent Ce, the gap in r²SCAN+rVV10 usually opens at the 4f levels, and one of this size was typically a third of HSE06's in our tests."]}, "run_times": {"this_property": ["r²SCAN single point (22 atoms, 32 k-points, spin-polarised, light settings): 2.5 min on 4 vCPUs (Intel Xeon).", "r²SCAN single point with exchange couplings (22 atoms, 54 k-points, spin-polarised): 8.3 min on 32 vCPUs (Intel Xeon).", "Together these used 4.6 vCPU-hours."]}}